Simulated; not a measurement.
{"formula": "AuTi2S4", "space_group": "Fd-3m", "property": "orbital make-up of the electronic states", "method": {"name": "r²SCAN, with Löwdin's projections of the states", "program": "our DFT code", "known_error": "In our tests on 61 crystals, our DFT code and VASP agreed within 0.05 eV on a centre and 1 point on a share nine times in ten, but another choice of orbitals often changes a share by 10 to 60% of itself, and typically moves a centre by 0.1 eV, or by 0.3 for an early metal's d and 0.7 for a metal's p."}, "notes": ["Our DFT code projects the states on free atoms' orbitals, made orthogonal by Löwdin's method, and our own script averages over energy, so counts and shares are approximate.", "A shell's centre is the mean energy of the middle 80% of its filled states, over all its element's atoms, and its marks are the means around their 10% and 90% points. Its count includes its share of the bonds, so a formally empty shell has one too.", "Energies are from the Fermi level, and states are counted down to −12 eV, or −17 for Ti 3d and S 3p. A shell may have gaps between its marks, so its centre is a mean and needn't be a level. Weight in a distant band can pull a mark far out, and the centre too.", "Densities of states are of both spins, and are converged to about 5%, except beside narrow peaks and in dips. Those at the Fermi level are averaged over about 0.1 eV, so beside a steep edge they take in its tail.", "The rest of the states lies in shells that aren't named, such as most elements' outer s, or in no orbital, as between the atoms. Most metals' empty p shells aren't projected on, so their neighbours' counts and shares take in part of that weight.", "These states are calculated without spin–orbit coupling, which would split Au 5d.", "The remaining notes are on the crystal's structure and ground state.", "Without a U, r²SCAN can turn an insulating sulfide or selenide with moments into a metal, as r²SCAN did GaV₄S₈ in our tests, though most such metals had no gap in HSE06 either."], "caution": "The crystal's structure or ground state is in some doubt; see the notes after the results.", "values": {"filled_shells": {"Au 5d": {"electrons_per_atom": 9.5, "centre_eV": -4.25, "lower_mark_eV": -6.0, "upper_mark_eV": -1.8}, "Ti 3d": {"electrons_per_atom": 2.6, "centre_eV": -3.3, "lower_mark_eV": null, "upper_mark_eV": -0.3}, "S 3p": {"electrons_per_atom": 4.7, "centre_eV": -4.14, "lower_mark_eV": -6.2, "upper_mark_eV": -1.8}}, "states_at_the_fermi_level_per_eV_per_atom": 0.4, "mean_states_per_eV_per_atom_in_ranges_from_the_fermi_level": {"−1.5 to 0 eV": 0.26, "−0.3 to 0 eV": 0.4, "0 to 0.3 eV": 0.5, "0 to 1.5 eV": 0.97}, "shares_at_the_fermi_level_percent": {"Ti 3d": 80, "S 3p": 11, "Au 5d": 2, "the rest": 7}, "states_at_the_fermi_level_per_eV_per_atom_of_its_element": {"Au 5d": 0.047, "Ti 3d": 1.13, "S 3p": 0.077}}, "structure": {"origin_choice": 2, "cell": {"a": 10.26}, "sites": [["Au", "8a", 0.125, 0.125, 0.125], ["Ti", "16d", 0.5, 0.5, 0.5], ["S", "32e", 0.2607, 0.2607, 0.2607]], "relaxed_in": "r²SCAN", "starting_structure": "a guess, made by putting other elements into another crystal's structure, and relaxing or resizing it with learned potentials"}, "ground_state": {"method": "r²SCAN", "program": "our DFT code", "energy_above_hull_meV_per_atom": 88, "magnetic_order": "ferromagnetic"}, "notes_on_the_results": {"notes": ["Part of Ti 3d lies far down, among the s bands, which pull its lower mark down to −8.2 eV, so that isn't given as a value.", "Within 1.5 eV of the Fermi level the density of states, per eV and atom and averaged over about 0.1 eV, is highest (1.53) at +0.80 eV. Within 1.5 eV of the Fermi level it is lowest (0.069) at −0.55 eV.", "The remaining notes are on the crystal's structure and ground state.", "DFT often gives a metal weak moments that the real one lacks, so this one's may not be real."]}, "run_times": {"this_property": ["Our DFT code, r²SCAN single point with density of states (14 atoms, 6×6×6 k-mesh, 11×11×11 k-mesh for the density of states, spin-polarised): 21 s on 16 vCPUs (AMD EPYC)."]}}